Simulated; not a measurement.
{"formula": "Ti6IrP2", "space_group": "P-62m", "property": "magnetic ground state among collinear orders", "method": {"name": "r²SCAN", "program": "dft", "known_error": "On metals with no moment on V to Ni or in an f shell in our tests, it told rightly whether a magnet has a net moment or is an antiferromagnet in 4 of 7, gave moments to 7 of 18 that have no magnetic order, and made weak magnets' moments several times too large. Its competing phases and elements may have used any of our builds. Put on one zero, their energies agreed within 0.13 meV per atom in nine of ten, but about one magnetic run in fifty ended in another state."}, "notes": ["The moments are spins alone, and a site's is that within a sphere whose radius is about 0.4 of its atom's shortest bond.", "A label such as Ti1 counts that element's sites, in the structure's order.", "The values with spin–orbit coupling rest on a further run, with no atom moved and the spins started along c. All the others leave it out."], "caution": "Some of these results are doubtful; see the notes after them.", "structure": {"cell": {"a": 6.903, "c": 3.359}, "sites": [["Ti", "3f", 0.4171, 0, 0], ["Ti", "3g", 0.7329, 0, 0.5], ["Ir", "1a", 0, 0, 0], ["P", "2d", "1/3", "2/3", 0.5]], "relaxed_in": "r²SCAN", "starting_structure": "a guess, made by putting other elements into a structure that a learned potential had relaxed, and scaling its cell"}, "values": {"magnetic_order": "antiferromagnetic", "kind_of_order_is_decided_in_this_method": true, "net_moment_μB_per_formula_unit": 0.0, "site_moments_μB": {"Ti1": [0.43, -0.43, 0.11, -0.11]}, "with_spin_orbit": {"sizes_of_spin_moments_μB": {"Ti": {"from": 0.0, "to": 0.42}}}, "without_it_on_the_same_k_points": {"sizes_of_spin_moments_μB": {"Ti": {"from": 0.0, "to": 0.43}}}, "list_of_orders": [{"order": "spins opposed in all of the Ti1–Ti1 pairs at 3.35 Å, 2/3 at 3.59 Å and 1/3 at 4.91 Å", "energy_meV_per_magnetic_atom": -12.9}, {"order": "spins opposed in all of the Ti1–Ti1 pairs at 3.35 Å, none at 3.59 Å and all at 4.91 Å", "energy_meV_per_magnetic_atom": -7.9}, {"order": "no moments", "energy_meV_per_magnetic_atom": 0}]}, "ground_state": {"method": "r²SCAN", "program": "dft", "energy_above_hull_meV_per_atom": 91}, "notes_on_the_results": {"notes": ["By their coarse meshes of k-points, the list's energies can be several meV off.", "Spins are opposed in all of the Ti1–Ti1 pairs at 3.36 Å. The spins form alternating (101) layers, 2.9 Å apart. Only some starts reach its moments, and DFT often gives such a metal moments that the real one lacks, so this one's may not be real.", "This is the lowest state found from 11 collinear starts. The list's distances and energies, per magnetic atom, are from rougher runs with fewer k-points, on the structure relaxed from parallel spins. The order that ends lowest has all at 3.35 Å opposed. With the two compared states relaxed and with the full k-points, this state lies 13.5 meV per magnetic atom below the state without moments. The atoms that count as magnetic here are 1/6 of the Ti.", "In its magnetic order, a distortion strains the crystal by up to 0.2%, which is averaged out in the structure that is given."]}}